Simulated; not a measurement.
{"formula": "Ca3Rh2H12", "space_group": "P-3m1", "property": "orbital make-up of the electronic states", "method": {"name": "r²SCAN, with Löwdin's projections of the states", "program": "our DFT code", "known_error": "In our tests on 61 crystals, our DFT code and VASP agreed within 0.05 eV on a centre and 1 point on a share nine times in ten, but another choice of orbitals often changes a share by 10 to 60% of itself, and typically moves a centre by 0.1 eV, or by 0.3 for an early metal's d and 0.7 for a metal's p."}, "notes": ["Our DFT code projects the states on free atoms' orbitals, made orthogonal by Löwdin's method, and our own script averages over energy, so counts and shares are approximate.", "A shell's centre is the mean energy of the middle 80% of its filled states, over all its element's atoms, and its marks are the means around their 10% and 90% points. Its count includes its share of the bonds, so a formally empty shell has one too.", "Energies are from the valence-band top, and states are counted down to −12 eV. A shell may have gaps between its marks, so its centre is a mean and needn't be a level. Weight in a distant band can pull a mark far out, and the centre too.", "The shares of the highest filled and the lowest empty state are means over any states that are degenerate with them. Those within 0.3 eV can differ, since a flatter band nearby can outweigh that state.", "The rest of the states lies in shells that aren't named, such as most elements' outer s, or in no orbital, as between the atoms. Most metals' empty p shells aren't projected on, so their neighbours' counts and shares take in part of that weight.", "The empty d shell of Ca is projected on for the shares, and not for the counts.", "The d shell of Ca is wide enough to take in part of the neighbours' states, so its weight in the filled states can be too high.", "The remaining notes are on the crystal's structure and ground state.", "The gap in r²SCAN is typically 20 to 30% too narrow, by our tests."], "structure": {"cell": {"a": 4.905, "c": 8.162}, "sites": [["Ca", "1a", 0, 0, 0], ["Ca", "2d", "1/3", "2/3", 0.3625], ["Rh", "2d", "1/3", "2/3", 0.748], ["H", "6i", 0.1739, 0.8261, 0.632], ["H", "6i", 0.4887, 0.5113, 0.8681]], "relaxed_in": "r²SCAN", "starting_structure": "a guess, made by putting other elements into another crystal's structure, and relaxing or resizing it with learned potentials"}, "values": {"filled_shells": {"Rh 4d": {"electrons_per_atom": 8.4, "centre_eV": -1.49, "lower_mark_eV": -4.1, "upper_mark_eV": -0.5}, "H 1s": {"electrons_per_atom": 1.3, "centre_eV": -2.28, "lower_mark_eV": -4.7, "upper_mark_eV": -0.4}}, "shares_within_0.3_eV_of_the_valence_band_top_percent": {"H 1s": 62, "Rh 4d": 24, "Ca 3d": 12, "the rest": 3}, "shares_within_0.3_eV_of_the_conduction_band_bottom_percent": {"Ca 3d": 38, "Rh 4d": 34, "H 1s": 22, "the rest": 6}, "shares_of_the_highest_filled_state_percent": {"H 1s": 76, "Ca 3d": 13, "Rh 4d": 7, "the rest": 3}, "shares_of_the_lowest_empty_state_percent": {"Ca 3d": 37, "Rh 4d": 36, "H 1s": 22, "the rest": 5}}, "ground_state": {"method": "r²SCAN", "program": "our DFT code", "energy_above_hull_meV_per_atom": 0, "magnetic_order": "none"}, "notes_on_the_results": {"notes": ["The remaining notes are on the crystal's structure and ground state.", "The crystal's relaxation began in space group C2 with 17 atoms in the primitive cell, and ended within 0.03 Å of the higher symmetry of space group P-3m1."]}, "run_times": {"this_property": ["Our DFT code, r²SCAN single point with density of states, 2 runs (17 atoms, 108 k-points, 1,183-point k-mesh for the density of states): 40 to 51 s each on 16 vCPUs (Intel Xeon).", "Of these, the runs added for the analysis of the shells (methods run: r²SCAN) used 11 vCPU-minutes.", "Of these, the runs added for the analysis of the band edges (methods run: r²SCAN) used 14 vCPU-minutes.", "A calculation may also rest on runs that weren't added for it."]}}